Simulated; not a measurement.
{"subject": "Segregation of C to the (21-31) twin boundary of Ru (hcp)", "series": ["Guests at the (21-31) twin boundary of Ru (hcp), in which the guest changes", "C at the grain boundaries of Ru (hcp), in which the boundary changes", "C at the (21-31) twin boundary of hcp metals, in which the host changes"], "method": "Plane-wave PAW r²SCAN, at a cutoff of 450 eV, with no spin–orbit coupling, zero-point energy or entropy. The periodic cell has 168 sites and one guest for every 0.93 nm² of the boundary, 8.9 Å from its images. Its size is fixed, and its second boundary, whose atoms are held, is 12.4 Å away. The learned potential PET-MAD proposed forms at the boundary from 197 starts. r²SCAN relaxed 18 of those forms, mostly the likeliest to be lowest. The perfect crystal, in a cell of 96 sites, was searched likewise. The starts had the guest both on sites and in holes, and an atom that it replaces goes to the perfect crystal. A guest beside a vacancy wasn't tried, and a large one may lie lower there. Relaxations ran to 0.015 eV/Å, looser than the program's default, on 4 k-points with a Gaussian smearing of 0.25 eV. Each energy is a single point on 25 k-points, at a smearing of 0.15 eV, with a search for lower electronic states, extrapolated to no smearing. In those the program solves a few k-points and interpolates to the rest, which isn't its default, and the search's trials take a coarser mesh. The other cells' meshes are about as dense. The other methods are such single points on r²SCAN's lowest structures, scaled to their own volume of Ru: PBEsol (390 eV, lengths × 0.9954) and RPBE (390 eV, lengths × 1.0116). Neighbours are an element's atoms up to 1.25 times as far as its nearest. A segregation energy is a form's energy less that of the guest's lowest form in the perfect crystal, so a negative one means that the boundary binds it. Whether the guest would dissolve or precipitate isn't tested.", "known_errors": "In our tests on 14 cases in metals, twice the area moved the lowest segregation energy by 0.04 eV on average (6% of the mean size, and at most 0.20 eV), and the change in the work of separation by 0.05 eV on average (5% of the mean size, and at most 0.39 eV). Harder searches on other potentials found a form over 0.05 eV lower, in the bulk or at the boundary, in none of 40 random cases, and on the faces in 1 of 40.", "lab_check": "This sort missed its lab check, of segregation energies in metals. Differences between guests' enthalpies in one metal were off by 0.43 eV, or 139% of their measured size. The median of three of our higher-energy boundaries stood for a polycrystal. Ours is the lowest site's energy at 0 K, while a measurement is made hot, and averages over many sites.", "clean_boundary": {"method": "r²SCAN", "crystal": "hcp", "disorientation_deg": 31.92, "energy_J_m2": 1.965, "excess_volume_A": 0.3, "work_of_separation_J_m2": 5.08, "roomiest_hole_radius_A": 2.09, "roomiest_hole_radius_in_the_bulk_A": 1.89, "repeat_in_coincidence_cells": 1, "found_by": "A search of 1,665 trials on interatomic potentials, ranked by the learned PET-MAD, varied the grains' slide, the boundary's number of atoms and its repeat, at the crystal's composition. r²SCAN relaxed the lowest candidates, and this is the lowest of those that ended soundly, or the simplest that ties with it."}, "in_the_perfect_crystal": [{"form": "interstitial", "r²SCAN": {"nearest_site_of_the_clean_cell_A": 1.89, "guest_to_neighbours_A": {"Ru": [2.0, 2.0, 2.0, 2.0, 2.0, 2.0]}, "guest_Voronoi_volume_A3": 8.0, "largest_move_of_the_host_A": 0.11, "guest_Bader_charge_e": -0.9}}, {"form": "off its site, with one Ru site left empty 1.6 Å away", "r²SCAN": {"site_without_the_guest": {"neighbours": "12 Ru at a mean 2.67 Å", "Voronoi_volume_A3": 13.5}, "guest_off_that_site_A": 1.59, "guest_to_neighbours_A": {"Ru": [1.97, 1.97, 1.98, 1.98, 2.2]}, "guest_Voronoi_volume_A3": 11.5, "largest_move_of_the_host_A": 0.08, "guest_Bader_charge_e": -0.76, "above_the_lowest_eV": 1.9}}], "at_the_boundary": [{"form": "interstitial, 0.5 Å from the plane", "such_places_per_nm2": 3.21, "r²SCAN": {"nearest_site_of_the_clean_cell_A": 1.98, "guest_to_neighbours_A": {"Ru": [2.01, 2.04, 2.08, 2.2, 2.2, 2.25]}, "guest_Voronoi_volume_A3": 10.1, "largest_move_of_the_host_A": 0.15, "guest_Bader_charge_e": -0.82, "segregation_energy_eV": -1.44}}, {"form": "interstitial, 0.2 Å from the plane", "such_places_per_nm2": 3.21, "r²SCAN": {"nearest_site_of_the_clean_cell_A": 2.05, "guest_to_neighbours_A": {"Ru": [2.08, 2.08, 2.12, 2.15, 2.29, 2.33, 2.34]}, "guest_Voronoi_volume_A3": 10.0, "largest_move_of_the_host_A": 0.09, "guest_Bader_charge_e": -0.85, "segregation_energy_eV": -1.43}}, {"form": "interstitial, 0.3 Å from the plane", "such_places_per_nm2": 3.21, "r²SCAN": {"nearest_site_of_the_clean_cell_A": 2.07, "guest_to_neighbours_A": {"Ru": [2.07, 2.08, 2.12, 2.13, 2.21, 2.34]}, "guest_Voronoi_volume_A3": 10.4, "largest_move_of_the_host_A": 0.08, "guest_Bader_charge_e": -0.8, "segregation_energy_eV": -1.4}}, {"form": "interstitial, 0.2 Å from the plane", "such_places_per_nm2": 3.21, "r²SCAN": {"nearest_site_of_the_clean_cell_A": 1.88, "guest_to_neighbours_A": {"Ru": [1.96, 1.97, 2.06, 2.1, 2.24]}, "guest_Voronoi_volume_A3": 10.1, "largest_move_of_the_host_A": 0.11, "guest_Bader_charge_e": -0.78, "segregation_energy_eV": -1.39}}, {"form": "interstitial, 0.3 Å from the plane", "such_places_per_nm2": 3.21, "r²SCAN": {"nearest_site_of_the_clean_cell_A": 1.88, "guest_to_neighbours_A": {"Ru": [2.02, 2.06, 2.16, 2.2, 2.23, 2.24]}, "guest_Voronoi_volume_A3": 10.5, "largest_move_of_the_host_A": 0.16, "guest_Bader_charge_e": -0.8, "segregation_energy_eV": -1.21}}, {"form": "interstitial, 0.3 Å from the plane", "such_places_per_nm2": 3.21, "r²SCAN": {"nearest_site_of_the_clean_cell_A": 1.5, "guest_to_neighbours_A": {"Ru": [1.93, 1.97, 2.03, 2.05, 2.14]}, "guest_Voronoi_volume_A3": 9.6, "largest_move_of_the_host_A": 0.52, "guest_Bader_charge_e": -0.77, "segregation_energy_eV": -0.87}}, {"form": "interstitial, 1.4 Å from the plane", "such_places_per_nm2": 3.21, "r²SCAN": {"nearest_site_of_the_clean_cell_A": 1.82, "guest_to_neighbours_A": {"Ru": [1.96, 1.97, 2.04, 2.07, 2.07, 2.08]}, "guest_Voronoi_volume_A3": 8.6, "largest_move_of_the_host_A": 0.19, "guest_Bader_charge_e": -0.91, "segregation_energy_eV": -0.78}}, {"form": "interstitial, 0.7 Å from the plane", "such_places_per_nm2": 3.21, "r²SCAN": {"nearest_site_of_the_clean_cell_A": 1.78, "guest_to_neighbours_A": {"Ru": [1.95, 2.02, 2.04, 2.11, 2.14, 2.21]}, "guest_Voronoi_volume_A3": 9.0, "largest_move_of_the_host_A": 0.19, "guest_Bader_charge_e": -0.85, "segregation_energy_eV": -0.75}}, {"form": "interstitial, 0.8 Å from the plane", "such_places_per_nm2": 3.21, "r²SCAN": {"nearest_site_of_the_clean_cell_A": 1.61, "guest_to_neighbours_A": {"Ru": [1.89, 1.94, 1.99, 2.04, 2.05]}, "guest_Voronoi_volume_A3": 9.9, "largest_move_of_the_host_A": 0.31, "guest_Bader_charge_e": -0.81, "segregation_energy_eV": -0.7}}, {"form": "interstitial, 1.0 Å from the plane", "such_places_per_nm2": 3.21, "r²SCAN": {"nearest_site_of_the_clean_cell_A": 1.37, "guest_to_neighbours_A": {"Ru": [1.91, 1.94, 1.99, 2.12, 2.37]}, "guest_Voronoi_volume_A3": 9.8, "largest_move_of_the_host_A": 0.55, "guest_Bader_charge_e": -0.73, "segregation_energy_eV": -0.67}}, {"form": "interstitial, on the plane", "such_places_per_nm2": 3.21, "r²SCAN": {"nearest_site_of_the_clean_cell_A": 1.48, "guest_to_neighbours_A": {"Ru": [1.89, 1.94, 1.98, 2.02, 2.09]}, "guest_Voronoi_volume_A3": 9.7, "largest_move_of_the_host_A": 0.42, "guest_Bader_charge_e": -0.77, "segregation_energy_eV": -0.57}}, {"form": "interstitial, 1.6 Å from the plane", "such_places_per_nm2": 3.21, "r²SCAN": {"nearest_site_of_the_clean_cell_A": 1.44, "guest_to_neighbours_A": {"Ru": [1.9, 1.95, 2.02, 2.04, 2.1]}, "guest_Voronoi_volume_A3": 9.4, "largest_move_of_the_host_A": 0.51, "guest_Bader_charge_e": -0.78, "segregation_energy_eV": -0.48}}, {"form": "interstitial, 2.7 Å from the plane", "such_places_per_nm2": 3.21, "r²SCAN": {"nearest_site_of_the_clean_cell_A": 1.23, "guest_to_neighbours_A": {"Ru": [1.93, 2.03, 2.05, 2.07, 2.08]}, "guest_Voronoi_volume_A3": 9.5, "largest_move_of_the_host_A": 0.7, "guest_Bader_charge_e": -0.77, "segregation_energy_eV": -0.39}}, {"form": "interstitial, 2.6 Å from the plane", "such_places_per_nm2": 3.21, "r²SCAN": {"nearest_site_of_the_clean_cell_A": 1.34, "guest_to_neighbours_A": {"Ru": [1.89, 1.96, 2.06, 2.07, 2.08]}, "guest_Voronoi_volume_A3": 9.2, "largest_move_of_the_host_A": 0.59, "guest_Bader_charge_e": -0.78, "segregation_energy_eV": -0.38}}, {"form": "in place of Ru, 1.4 Å from the plane", "such_places_per_nm2": 3.21, "r²SCAN": {"site_without_the_guest": {"neighbours": "10 Ru at a mean 2.61 Å", "Voronoi_volume_A3": 13.8}, "guest_off_that_site_A": 0.96, "guest_to_neighbours_A": {"Ru": [2.01, 2.03, 2.08, 2.11, 2.28]}, "guest_Voronoi_volume_A3": 11.2, "largest_move_of_the_host_A": 0.6, "guest_Bader_charge_e": -0.76, "segregation_energy_eV": -0.29}}, {"form": "interstitial, 3.4 Å from the plane", "such_places_per_nm2": 3.21, "r²SCAN": {"nearest_site_of_the_clean_cell_A": 1.82, "guest_to_neighbours_A": {"Ru": [1.99, 2.0, 2.01, 2.01, 2.03, 2.06]}, "guest_Voronoi_volume_A3": 8.3, "largest_move_of_the_host_A": 0.23, "guest_Bader_charge_e": -0.89, "segregation_energy_eV": -0.19}}], "lowest_form": {"segregation_energy_eV": {"r²SCAN": -1.44, "PBEsol": -1.55, "RPBE": -1.27}, "agreement": "The methods agree on the sign. In r²SCAN, PBEsol and RPBE the boundary binds the guest. They span 0.28 eV, or 18% of the largest."}, "cohesion": {"method": "The cell is parted at the weakest cut that was found for the clean boundary (others may be as weak) by 13 Å of vacuum, with a dipole correction, and relaxed. The change in the work of separation is the guest's energy on the faces less that in its lowest form at the boundary (Rice and Wang's measure), so a positive one strengthens it and a negative one embrittles it. This is ideal brittle parting, with no plasticity, and it matters only as far as the guest gathers there. r²SCAN relaxed 9 of the potential's forms on the faces.", "lab_check": "This sort passed its lab check, of the sign of a guest's effect on cohesion in metals. Most of those measurements are loose, and the size of the change is unchecked.", "doubts": ["Some of these results are doubtful; see the notes after them."], "with_the_guest_in_its_lowest_form_on_or_just_under_either_face": {"form": "added, 0.3 Å beyond the outermost plane of a face", "r²SCAN": {"guest_to_neighbours_A": {"Ru": [1.95, 1.95, 2.05, 2.13]}, "largest_move_of_the_host_A": 0.1, "guest_Bader_charge_e": -0.75, "change_in_work_function_eV": 0.16, "segregation_energy_eV": -2.0}, "change_in_work_of_separation_eV_per_guest": {"r²SCAN": -0.55, "PBEsol": -0.49, "RPBE": -0.64}, "at_this_coverage": {"r²SCAN": {"J_m2": -0.09, "percent_of_the_clean_work": -1.9}}, "agreement": "The methods agree on the sign. In r²SCAN, PBEsol and RPBE it lowers the work of separation of the boundary. They span 0.15 eV, or 23% of the largest."}, "with_the_guest_left_where_that_cut_finds_it": "the same form", "notes_on_the_results": {"doubts": ["In r²SCAN, on the faces, the cell without the guest is magnetic, which may be an artefact."]}}, "structure": {"about": "The lowest form at the boundary, relaxed in r²SCAN, in Å, from the guest outwards. The boundary is normal to z.", "cell": [[8.669, 6.17, 0.0], [-6.474, 6.17, 0.0], [0.0, 0.0, 24.867]], "atoms": "C 0.00 0.00 0.00; Ru 1.61 0.35 1.16; Ru -0.57 -0.19 -1.95; Ru -1.58 -1.35 0.14; Ru 1.08 -1.79 -0.69; Ru -0.94 0.62 1.89; Ru 0.84 1.81 -1.05; Ru 0.16 -1.79 2.09; Ru 0.54 2.78 1.22; Ru 1.97 0.02 -2.59; Ru -2.04 2.50 0.44; Ru -1.65 2.16 -1.84; Ru -3.46 0.34 1.11; Ru 3.51 -1.24 0.09; Ru -0.60 -3.76 0.45; Ru 0.90 0.18 3.80; Ru 3.02 2.47 0.45; Ru -2.39 -1.48 2.78; Ru 0.18 1.71 -3.63; Ru 0.47 -2.08 -3.41; Ru -3.10 0.02 -2.57; Ru -2.05 -2.35 -2.63; Ru 1.97 -3.43 1.21; Ru 2.68 -1.49 2.80; Ru -0.29 4.34 -0.70; Ru -3.96 -1.83 -0.70; Ru 3.42 2.13 -1.84; Ru -0.19 -4.03 -1.83; Ru 2.33 2.29 3.01; Ru -0.20 2.58 3.68; Ru 4.13 0.62 1.94; Ru -2.71 2.27 3.00; Ru 2.98 -2.37 -2.67; Ru -1.29 -0.42 -4.49; Ru -4.22 1.82 -1.06; Ru -3.08 -3.43 1.21; Ru -1.63 0.46 4.54; Ru 4.49 -0.21 -1.87; Ru 1.56 3.81 -2.66; Ru -1.28 4.42 2.05; Ru -0.57 -1.93 4.67; Ru -1.30 -3.88 3.02; Ru -2.79 -4.35 -1.06; Ru 1.24 -3.59 3.69; Ru 1.25 -0.12 -5.16; Ru -2.37 2.00 -4.33; Ru 2.07 4.94 0.09; Ru -0.95 4.09 -3.39; Ru 2.68 2.00 -4.32; Ru -4.90 -1.76 2.03; Ru 1.24 4.68 2.80; Ru -4.15 0.18 3.79; Ru 3.42 0.47 4.52; Ru 3.77 -0.41 -4.44; Ru -5.61 -0.20 -1.88; Ru 1.96 -1.64 5.39; Ru -4.57 -2.08 -3.38; Ru -0.94 -4.17 -4.32; Ru 1.61 2.12 5.55; Ru 2.31 -2.52 -5.29; Ru -4.87 1.71 -3.64; Ru -5.99 0.62 1.94; Ru -0.56 1.52 -6.19; Ru -3.80 -0.12 -5.16; Ru 0.17 0.01 6.41; Ru -3.09 -1.64 5.39; Ru -0.22 -2.24 -6.04; Ru -2.74 -2.52 -5.29; Ru 0.88 3.65 -5.29; Ru 5.23 1.70 -3.64; Ru 4.85 2.58 3.69; Ru 4.49 -1.93 4.67; Ru 6.67 0.32 1.12; Ru -0.92 2.43 6.26; Ru -3.43 2.12 5.55; Ru 3.06 4.24 4.67; Ru 5.94 0.18 3.79; Ru 0.53 4.54 5.39; Ru -2.01 -4.05 5.55; Ru 0.51 -3.74 6.26; Ru -2.01 -0.60 -7.06; Ru -1.64 3.94 -6.04; Ru 1.96 1.83 -6.90; Ru 7.00 0.02 -2.56; Ru -2.36 0.30 7.16; Ru 2.68 0.30 7.16; Ru -1.31 -2.10 7.29; Ru 3.03 -0.59 -7.06; Ru -6.33 -0.42 -4.44; Ru -3.09 1.83 -6.90; Ru 0.87 -4.65 -6.18; Ru 4.49 1.52 -6.18; Ru 0.51 -0.30 -7.78; Ru 4.13 2.43 6.26; Ru 3.40 3.94 -6.04; Ru -4.88 0.01 6.41; Ru -6.67 0.47 4.53; Ru 6.30 -0.12 -5.16; Ru 5.21 0.01 6.41; Ru 1.22 -1.80 8.00; Ru -1.66 -4.34 -6.90; Ru 0.88 1.95 8.12; Ru 3.74 -2.10 7.29; Ru 1.58 -2.70 -7.92; Ru 0.15 3.47 -7.93; Ru 2.31 4.08 7.29; Ru -1.28 1.36 -8.76; Ru -4.54 -0.30 -7.78; Ru -0.94 -2.41 -8.66; Ru -3.83 -1.80 8.01; Ru -3.47 -2.70 -7.92; Ru -0.53 -0.13 9.06; Ru -0.20 4.37 8.00; Ru 1.61 5.58 -7.06; Ru -1.67 2.25 8.81; Ru -0.94 -5.87 7.16; Ru -4.16 1.95 8.12; Ru -2.74 -4.22 8.12; Ru 5.56 -0.30 -7.78; Ru 3.77 1.35 -8.76; Ru -0.24 -3.92 8.81; Ru 1.25 1.65 -9.44; Ru 3.38 2.25 8.81; Ru 2.68 3.76 -8.66; Ru 4.10 -2.41 -8.66; Ru 2.33 -0.75 -9.66; Ru 2.00 0.16 9.79; Ru 0.15 -4.82 -8.76; Ru -2.72 -0.75 -9.66; Ru 4.51 -0.13 9.06; Ru -3.05 0.16 9.79; Ru -3.80 1.65 -9.44; Ru -2.01 -2.23 9.89; Ru -0.20 -0.49 -10.41; Ru 3.04 -2.23 9.89; Ru -5.58 -0.13 9.06; Ru -2.37 -4.52 -9.44; Ru 0.49 -2.00 10.55; Ru 1.61 3.94 9.89; Ru 0.14 1.84 10.61; Ru 0.90 -2.87 -10.52; Ru -0.52 3.30 -10.51; Ru 0.91 5.42 -9.66; Ru -0.93 4.17 10.55; Ru -2.00 1.19 -11.23; Ru 4.85 -0.49 -10.40; Ru -4.14 -2.87 -10.51; Ru -5.24 -0.49 -10.40; Ru -4.56 -2.00 10.55; Ru 3.05 1.19 -11.23; Ru -1.66 -2.57 -11.32; Ru -1.18 -0.39 11.73; Ru -2.32 2.14 11.38; Ru -4.91 1.84 10.61; Ru 2.73 2.14 11.38; Ru 5.18 1.84 10.61; Ru 1.96 3.60 -11.32; Ru 7.05 0.16 9.79; Ru 3.39 -2.57 -11.32; Ru 0.58 1.45 -12.00; Ru -0.89 -4.03 11.38; Ru -0.57 -4.98 -11.23; Ru 3.87 -0.39 11.73; Ru 1.51 -1.01 -12.34; Ru -3.54 -1.01 -12.34; Ru -4.47 1.45 -12.00; Ru -6.23 -0.39 11.73; Ru 5.62 1.45 -12.00; Ru 0.08 5.16 -12.34"}, "run_times": ["relaxations with the learned potential PET-MAD, which propose the guest's sites, 3 runs (96 to 168 atoms): 130 to 887 s each on 16 vCPUs (AMD EPYC).", "r²SCAN relaxation, 3 runs (96 to 97 atoms): 79 to 210 s each on 8 vCPUs (AMD EPYC).", "r²SCAN single point, with a search for lower electronic states, in the DFT code, 3 runs (96 to 97 atoms): 659 to 758 s each on 8 vCPUs (AMD EPYC).", "PBEsol stresses of the perfect crystal, for its lattice, in the DFT code (2 atoms): 13 s on 16 vCPUs (AMD EPYC).", "PBEsol single point, with a search for lower electronic states, in the DFT code, 2 runs (96 to 97 atoms): 377 to 478 s each on 8 vCPUs (AMD EPYC).", "RPBE stresses of the perfect crystal, for its lattice, in the DFT code (2 atoms): 13 s on 16 vCPUs (AMD EPYC).", "RPBE single point, with a search for lower electronic states, in the DFT code, 2 runs (96 to 97 atoms): 419 to 478 s each on 8 vCPUs (AMD EPYC).", "r²SCAN relaxation, 23 runs (168 to 169 atoms): 266 to 665 s each on 16 vCPUs (AMD EPYC, Intel Xeon).", "r²SCAN single point, with a search for lower electronic states, in the DFT code, 17 runs (168 to 169 atoms): 1,562 to 2,392 s each on 16 vCPUs (AMD EPYC, Intel Xeon).", "r²SCAN relaxation, 16 runs (168 to 169 atoms): 16 to 117 s each on one H200.", "PBEsol single point, with a search for lower electronic states, in the DFT code, 4 runs (168 to 169 atoms): 32 to 54 s each on one H200.", "RPBE single point, with a search for lower electronic states, in the DFT code, 4 runs (168 to 169 atoms): 27 to 61 s each on one H200.", "r²SCAN single point, with a search for lower electronic states, in the DFT code, 4 runs (168 to 169 atoms): 191 to 285 s each on one H200."]}